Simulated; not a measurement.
{"series": "Local modes of C_Si–Zn_Si in silicon, by charge", "what_changes": "the charge", "about": "These values are gathered from the members' own records, and the series may have further members that aren't given here. A pair of members is compared in the methods that have both. The methods disagree on it if two put it in opposite orders, each by more than any stated margin, and it's otherwise too close to tell if one is within that margin. Signs are counted likewise. A percentage is null where the mean size is within the margin. Agreement between methods doesn't show that they're right.", "quantities": [{"quantity": "the harmonic wavenumber of the highest local vibrational mode of the defect's light atoms and their neighbours, in cm⁻¹", "methods_and_checks": ["Plane-wave PAW DFT in VASP, by finite displacements, in cells of 64 to 224 sites. Each method relaxes the defect itself, on one fixed lattice. A mode counts as local only outside the host's phonon bands, so a defect with none may still vibrate faster than one whose mode lies in a gap between them. Another method's value is for the mode that is highest in r²SCAN, though it may not be that method's own highest. It's r²SCAN's value times their ratio, which may be from a smaller cell or fewer k-points. A small v is a vacancy. For modes of heavier atoms, r²SCAN passed a check against 45 measured lines in semiconductors, with none in an oxide. It found no mode for one. Its harmonic values of the rest were 2.0% off on average and 9% at worst, and its changes between defects in one host were 8% off, with the right sign in 269 of the 270 that were over 3%. HSE06 was about 2% off, and PBEsol and RPBE 3 to 4% too low."], "members": [{"member": "-2", "note": "In r²SCAN it lies 32% above the host's phonon bands. The light atom with the largest share is C (81%), which is nearest to Si at 1.93 Å and Si at 1.93 Å.", "r²SCAN": 683.0, "HSE06": 701.0, "PBEsol": 682.0, "RPBE": 677.0}, {"member": "-1", "note": "In r²SCAN it lies 29% above the host's phonon bands. The light atom with the largest share is C (81%), which is nearest to Si at 1.94 Å and Si at 1.94 Å.", "r²SCAN": 670.0, "HSE06": 690.0, "PBEsol": 668.0, "RPBE": 670.0}, {"member": "0", "note": "In r²SCAN it lies 25% above the host's phonon bands. The light atom with the largest share is C (80%), which is nearest to Si at 1.95 Å and Si at 1.95 Å. Its spin is undecided. A small gap between its levels may soften it.", "r²SCAN": 649.0, "HSE06": 662.0, "PBEsol": 652.0, "RPBE": 647.0}], "agreement": {"margin": 10.0, "all methods": {"on_each_member's_sign": {"agree": 3, "disagree": 0}, "on_each_pair's_order": {"agree": 2, "disagree": 0, "too_close_to_tell": 1}}, "HSE06 against r²SCAN": {"on_each_member's_sign": {"agree": 3, "disagree": 0}, "on_each_pair's_order": {"agree": 3, "disagree": 0}, "mean_difference": 17.0, "mean_absolute_difference_as_percent_of_the_mean_size": 2.5, "mean_absolute_difference_in_changes_between_members_as_percent_of_their_mean_size": 20.6}, "PBEsol against r²SCAN": {"on_each_member's_sign": {"agree": 3, "disagree": 0}, "on_each_pair's_order": {"agree": 3, "disagree": 0}, "mean_difference": 0.0, "mean_absolute_difference_as_percent_of_the_mean_size": 0.3, "mean_absolute_difference_in_changes_between_members_as_percent_of_their_mean_size": 14.7}, "RPBE against r²SCAN": {"on_each_member's_sign": {"agree": 3, "disagree": 0}, "on_each_pair's_order": {"agree": 2, "disagree": 0, "too_close_to_tell": 1}, "mean_difference": -2.67, "mean_absolute_difference_as_percent_of_the_mean_size": 0.4, "mean_absolute_difference_in_changes_between_members_as_percent_of_their_mean_size": 17.6}}}]}